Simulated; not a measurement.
{"series": "The size of O on a site of As in crystals with a gap, at the charge +1", "what_changes": "the host", "about": "These values are gathered from the members' own records, and the series may have further members that aren't given here. A pair of members is compared in the methods that have both. The methods disagree on it if two put it in opposite orders, each by more than any stated margin, and it's otherwise too close to tell if one is within that margin. Signs are counted likewise. A percentage is null where the mean size is within the margin. Agreement between methods doesn't show that they're right.", "quantities": [{"quantity": "the relaxation volume with the Fermi level tied to the conduction band's edge, in Å³", "methods_and_checks": ["Plane-wave PAW DFT, from supercells' stresses, with each method on its own lattice. Against measurements, and as a share of their mean size, HSE06 missed the volumes of 12 dopants in Si, Ge, GaAs and diamond by 20% on average, the pressure shifts of 16 levels in Si, Ge, GaAs and InP by 19%, and the traceless dipoles of 6 defects in Si and diamond by 26%, with every clear sign right. Most of those levels' shifts are largely the band's own. No other host was checked, and so no oxide or nitride."], "members": [{"member": "In0.5Ga0.5As ordered in (001) planes", "HSE06": 5.1, "DD-r²SCAN": 4.2, "r²SCAN": 3.8}, {"member": "zinc-blende AlAs", "HSE06": -23.2, "DD-r²SCAN": -22.6, "r²SCAN": -22.7}, {"member": "zinc-blende GaAs", "HSE06": 5.4, "DD-r²SCAN": 4.8, "r²SCAN": 4.4}], "agreement": {"margin": 0.7, "all methods": {"on_each_member's_sign": {"agree": 3, "disagree": 0}, "on_each_pair's_order": {"agree": 2, "disagree": 0, "too_close_to_tell": 1}}, "DD-r²SCAN against HSE06": {"on_each_member's_sign": {"agree": 3, "disagree": 0}, "on_each_pair's_order": {"agree": 2, "disagree": 0, "too_close_to_tell": 1}, "mean_difference": -0.3, "mean_absolute_difference_as_percent_of_the_mean_size": 6.2, "mean_absolute_difference_in_changes_between_members_as_percent_of_their_mean_size": 5.2}, "r²SCAN against HSE06": {"on_each_member's_sign": {"agree": 3, "disagree": 0}, "on_each_pair's_order": {"agree": 2, "disagree": 0, "too_close_to_tell": 1}, "mean_difference": -0.6, "mean_absolute_difference_as_percent_of_the_mean_size": 8.3, "mean_absolute_difference_in_changes_between_members_as_percent_of_their_mean_size": 6.3}}}]}